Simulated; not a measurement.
{"property": "binding of a point defect to a dislocation", "host": "W", "host_structure": "bcc", "dislocation": "1/2⟨111⟩ edge dislocation", "burgers_vector": "1/2⟨111⟩, 2.73 Å long", "line": "⟨112⟩", "glide_plane": "{110}", "defect": "Y in place of W", "series": ["Substitutes for W, and its vacancy, at the 1/2⟨111⟩ edge dislocation in W, by defect", "Y in place of W at the dislocations of W, by dislocation", "Substitutional Y at the 1/2⟨111⟩ edge dislocation in bcc elements, by host"], "definition": "The defect's energy in the perfect crystal less that at its best place found at the core, each over the same cell without it, so that a positive value means attraction. The defect is defined by the atoms added and removed, and may take any shape.", "cell": "A periodic cell of 609 atoms, 7.7 Å long along the line, has two straight dislocations of opposite sign. Each lies 24 Å from the nearest other, and the cell was strained to cancel its mean normal stresses across the line, which leaves shear stresses of up to 0.2 GPa. One dislocation takes the defect.", "method": "Plane-wave PAW DFT in our DFT code, at 0 K, with no vibrations or spin–orbit coupling. Every run has a cutoff of 330 eV (the middle of its fade, and below the program's default for many elements), with our DFT code's larger frozen core for W, and Gaussian smearing of 0.25 eV. PBEsol relaxed the structures, at its own lattice. The values in r²SCAN and RPBE are single points on those, scaled to each one's own volume. Each supercell's energy follows our DFT code's search for lower electronic states, magnetic ones included. The reference is a perfect supercell of 216 atoms with the same length along the line. Forces are under 0.02 eV/Å, with the atoms over 11 Å across the line from the defect held, on a 1×1×2 k-mesh that is shifted by a quarter step. Half-shifted meshes of 2×2×8 and 3×3×8 in the two cells, run from the same moments with no new search, change PBEsol's binding by +0.11 eV, which is added to each method's value. They also decide between places within 0.08 eV.", "search": "At the core the learned potential PET-MAD made 48 relaxations, from unlike sites and from random leaps. DFT relaxed 5 structures: the lowest of those and some sites picked for their strain or bonding. The perfect crystal was searched likewise, with 1 in DFT.", "known_errors": "This kind of calculation narrowly missed its check against measurements. r²SCAN gave 9 of 13 bindings within a factor of 1.5 (median error 18%), while H in Al, N in Fe, O in Ta and Ag in Al were 36 to 70% too weak. Differences between like cases had 13 of 16 signs right, but a median error of 53%, where 50% was allowed. That covers only the hosts Al, Fe, Ni, Cu, Ag, Ta and W. In a test with embedded-atom potentials, this cell bound a vacancy 6% more strongly in W and 2% more strongly in Fe than a cell over twice as wide. In 5 DFT repeats, a line at least half as long again changed the binding by 0.015 eV (3%) on average. In 11 random cases, a search twice as wide and from another seed changed none by over 0.03 eV (3%). On nine bindings in Al, Cu, Mo and W, eight of them in smaller cells, r²SCAN in VASP differed by 0.012 eV (2%) on average, and by at most 0.035 eV (9%). On 27 in Al, Nb and Ta it differed by 0.029 eV (4%) on average, and most for Fe, whose moments differed too: by 0.12 eV (14%) in Ta, and by 0.23 eV in Nb, where our DFT code found no binding. In 58 tests of r²SCAN, PBEsol and RPBE on small cells, these settings gave forces within 0.5% of those at 600 eV with the default cores.", "binding_energy_eV": {"PBEsol": 2.13, "r²SCAN": 2.48, "RPBE": 2.21}, "agreement": "All find attraction. They span 0.35 eV, or 15% of their mean size.", "by_place": {"about": "PBEsol's binding at each unlike place that it relaxed, on the relaxations' mesh, plus the finer meshes' change of the best place's binding. So the other rows can be 0.1 eV off.", "columns": ["x from the core's middle (Å)", "y", "the clean site's volume (% over the crystal's)", "nearest atoms", "binding (eV)"], "rows": [[0.3, 1.7, 16.7, "14 W at 2.81–3.44 Å", 2.13], [-0.7, 1.7, 16.0, "14 W at 2.81–3.45 Å", 2.09], [-4.7, -14.0, -0.1, "14 W at 2.79–3.19 Å", 0.0, "between the dislocations"], [-0.9, -0.4, -2.9, "10 W at 2.53–3.13 Å", -0.47], [-0.2, -2.9, -5.0, "14 W at 2.66–3.15 Å", -0.53]]}, "structures_in_PBEsol": {"about": "Of the main states. Atoms are given in Å from the guest, with z along the line, and at the core y normal to {110}. The crystal's nearest neighbours are 2.73 Å apart. A Löwdin charge depends on its basis, and suits only a comparison of the two places.", "clean_core": {"atoms_unlike_the_crystal's_by_common_neighbour_analysis_in_7.73_ang_of_line": {"other": 12}}, "at_the_core": {"ang_from_the_core's_middle": 1.7, "side": "away from the extra half-plane (stretched)", "clean_site's_Voronoi_volume_percent_over_the_crystal's": 16.7, "nearest_atoms": "14 W at 2.81–3.44 Å", "ang_off_its_site": 0.15, "host_atoms_that_moved_over_0.3_bonds": 0, "Lowdin_charge_e": -0.26, "moment_added_to_the_cell_muB": 0.0, "atoms": ["Y 0.00 0.00 0.00", "W 0.39 -2.44 1.35", "W -0.42 -2.44 -1.34", "W -1.06 2.27 1.34", "W 1.06 2.27 -1.34", "W 1.34 0.03 2.70", "W -1.34 0.03 -2.70", "W -2.04 2.24 -1.30", "W 2.07 -2.26 -1.23", "W 2.04 2.24 1.30", "W 3.30 0.14 0.04", "W -3.30 0.14 -0.04", "W -2.10 -2.27 1.23", "W 2.32 0.11 -2.54", "W -2.32 0.10 2.54", "W 2.88 -2.17 1.34", "W -2.92 -2.18 -1.35"]}, "in_the_perfect_crystal": {"nearest_atoms": "14 W at 2.79–3.18 Å", "ang_off_its_site": 0.0, "host_atoms_that_moved_over_0.3_bonds": 0, "Lowdin_charge_e": -0.44, "moment_added_to_the_cell_muB": 0.0, "atoms": ["Y 0.00 0.00 0.00", "W 0.94 0.00 2.63", "W -0.94 0.00 -2.63", "W 0.93 2.29 -1.32", "W -0.93 -2.29 1.32", "W -0.93 2.29 1.32", "W 0.93 -2.29 -1.32", "W 2.80 0.00 0.00", "W -2.80 0.00 0.00", "W -1.84 0.00 2.60", "W 1.84 0.00 -2.60", "W 1.84 2.25 1.30", "W -1.84 -2.25 -1.30", "W 1.84 -2.25 1.30", "W -1.84 2.25 -1.30"]}}, "run_times": ["PBEsol relaxation of the host alone in the dipole's cell, with a search for lower electronic states, in our DFT code (609 atoms): 160 s on one H200.", "a search of a defect's sites and shapes, with the learned potential PET-MAD, 2 runs (216 to 609 atoms): 64 to 181 s each on 16 vCPUs (AMD EPYC).", "PBEsol relaxation of the defect in the dipole's cell, with a search for lower electronic states, in our DFT code, 5 runs (609 atoms): 125 to 143 s each on one H100.", "PBEsol single point of the host alone in the dipole's cell, on a finer mesh, in our DFT code (609 atoms): 91 s on one H200.", "PBEsol single point of the defect in the dipole's cell, on a finer mesh, in our DFT code, 2 runs (609 atoms): 82 to 87 s each on one H100.", "r²SCAN single point of the defect in the dipole's cell, with a search for lower electronic states, in our DFT code (609 atoms): 199 s on one H100.", "r²SCAN single point of the host alone in the dipole's cell, with a search for lower electronic states, in our DFT code (609 atoms): 192 s on one H200.", "RPBE single point of the defect in the dipole's cell, with a search for lower electronic states, in our DFT code (609 atoms): 113 s on one H100.", "RPBE single point of the host alone in the dipole's cell, with a search for lower electronic states, in our DFT code (609 atoms): 109 s on one H200.", "PBEsol relaxation of the host alone in the perfect supercell, with a search for lower electronic states, in our DFT code (216 atoms): 879 s on 8 vCPUs (AMD EPYC).", "PBEsol relaxation of the defect in the perfect supercell, with a search for lower electronic states, in our DFT code (216 atoms): 1,774 s on 8 vCPUs (Intel Xeon).", "PBEsol single point of the host alone in the perfect supercell, on a finer mesh, in our DFT code (216 atoms): 26 s on one H200.", "PBEsol single point of the defect in the perfect supercell, on a finer mesh, in our DFT code (216 atoms): 24 s on one H100.", "r²SCAN single point of the defect in the perfect supercell, with a search for lower electronic states, in our DFT code (216 atoms): 30 s on one H100.", "r²SCAN single point of the host alone in the perfect supercell, with a search for lower electronic states, in our DFT code (216 atoms): 1,447 s on 8 vCPUs (AMD EPYC).", "RPBE single point of the defect in the perfect supercell, with a search for lower electronic states, in our DFT code (216 atoms): 19 s on one H100.", "RPBE single point of the host alone in the perfect supercell, with a search for lower electronic states, in our DFT code (216 atoms): 934 s on 8 vCPUs (AMD EPYC)."]}